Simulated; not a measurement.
{"title": "In(CH₃)₃(g) → In(CH₃)₂* + CH₃*, at an adatom and the nearest rest atom (bare Al and bare Al) on AlN(0001)-2×2 with Al adatoms", "sort": "dissociative adsorption", "series": [{"series": "dissociative adsorption, as the crystal changes (reaction: In(CH₃)₃(g) → In(CH₃)₂* + CH₃*; face: (0001)-2×2 with metal adatoms; cover of the other sites: none; site: an adatom and the nearest rest atom)", "what_changes": "the crystal", "here": "AlN, at an adatom and the nearest rest atom (bare Al and bare Al)"}, {"series": "dissociative adsorption, as the reaction changes (crystal: AlN; face: (0001)-2×2 with metal adatoms; cover of the other sites: none; at an adatom and the nearest rest atom (bare Al and bare Al))", "what_changes": "the reaction", "here": "In(CH₃)₃(g) → In(CH₃)₂* + CH₃*"}, {"series": "dissociative adsorption, as the face changes (reaction: In(CH₃)₃(g) → In(CH₃)₂* + CH₃*; crystal: AlN; cover of the other sites: none)", "what_changes": "the face", "here": "(0001)-2×2 with metal adatoms, at an adatom and the nearest rest atom (bare Al and bare Al)"}], "method": "The structures were to be converged with r²SCAN+rVV10 on a slab, in VASP 6.6.1, after any search for them with a learned potential.", "no_result": "The search with the potential found no path. Nor did the potential find a product that holds together.", "run_times": ["relaxations with the learned potential PET-MAD and D3(BJ) (120 atoms): 44 s on 8 vCPUs (AMD EPYC).", "search for the step's paths with the learned potential PET-MAD and D3(BJ) (133 atoms): 7,555 s on 16 vCPUs (AMD EPYC).", "search for the lowest product with the learned potential PET-MAD and D3(BJ) (133 atoms): 378 s on 16 vCPUs (AMD EPYC).", "r²SCAN+rVV10 relaxation in VASP, with the learned potential PET-MAD choosing the steps (120 atoms): 628 s on 32 vCPUs (AMD EPYC).", "r²SCAN+rVV10 single point in VASP, after a rough start in RPBE (120 atoms): 335 s on 32 vCPUs (AMD EPYC).", "r²SCAN+rVV10 relaxation of a molecule in VASP, with the learned potential PET-MAD choosing the steps (13 atoms): 315 s on 8 vCPUs (AMD EPYC).", "r²SCAN+rVV10 single point of a molecule in VASP, after a rough start in RPBE (13 atoms): 185 s on 8 vCPUs (AMD EPYC)."]}